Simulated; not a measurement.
{"material": "Fm-3m HfO₂(110) on F-43m ScNiBi(110)", "family": "junctions of semiconductors and insulators", "design": {"substrate": "ScNiBi", "film": "HfO2 Fm-3m", "fit": 1}, "method": "One abrupt interface between two stoichiometric slabs in vacuum, at 0 K, with the film strained to the substrate. Indices are on the axes of each space group's standard setting. Each crystal was relaxed beforehand in r²SCAN+rVV10 in VASP. The learned potential PET-MAD ranked its faces and endings, and with D3 chose the arrangement, and but for magnetic metals and some other magnets set the film's thinning and inner displacements and each slab's far face, which DFT holds as they are. r²SCAN+rVV10 in our DFT code (PAW, 480 eV, dipole correction) relaxed up to 6 Å on each side of the interface, and the same atoms of each slab alone, for up to three pairs of endings. The values are those of the pair with the highest work of separation less the cost of its two cuts, which is the potential's less what the bare slabs gain in DFT. Band edges are those of the unstrained bulk crystals in HSE06, plus any spin–orbit shift from r²SCAN in VASP, lined up by the atoms' potentials in each slab's middle, and followed to the interface along any field there.", "check_against_measurements": {"summary": "The valence offsets were compared with published measurements on 103 pairs, whatever face was measured, and the conduction offsets on 40, many of them derived from measured gaps. They were 0.91 and 0.93 eV off (root mean square). Half of the valence offsets were within 0.38 eV, but 19 missed by over 1 eV, and the worst by 3.9 eV. Sorted afterwards, those with a face that is said to be made neutral by a partly filled plane, or with a warning of a field, did no better than predicting no change, and those with a gap of over 6 eV were about 1.2 eV off. The work and the dipole are unchecked. About a fifth of the library was added after this comparison: most of its magnets, ordered alloys and semimetals, every crystal of over 24 atoms, and those with Pr, Nd or a noble gas.", "properties": {"valence offset": {"bar": "missed, with a mean error in a change of 0.92 eV, against a bar of 0.35 and 1.76 for predicting no change", "least_change_taken_as_resolved": "0.95 eV"}, "conduction offset": {"bar": "missed, with a mean error in a change of 0.70 eV, against a bar of 0.35 and 1.42 for predicting no change", "least_change_taken_as_resolved": "0.95 eV"}}}, "known_limit": "Our DFT code often warns that a k-mesh, which is shifted off Γ, lacks the crystal's symmetry. For 107 bulk crystals with that warning, the HSE06 gaps were within 0.1 eV of VASP's. Its effect on the slabs is untested.", "warnings": ["Spin–orbit coupling may close or invert ScNiBi's gap, which these edges don't allow for, so they may be out by a few tenths of an eV.", "Nothing tests how far the two crystals would react in time, or whether this interface could be grown. Other faces, endings or oxygen contents can give very different values."], "caution": "Some of these results are doubtful; see the notes after them.", "substrate": {"formula": "ScNiBi", "space_group": "F-43m", "lattice_lengths_A": [6.195, 6.195, 6.195], "face": "(110)", "cells_in_the_ending": 1, "outer_planes_before_relaxing": "ScNiBi, ScNiBi at 2.2 Å", "on_the_relaxed_bare_face": "each element's outermost atom lies at a depth of 0.0 Å for Bi, 0.4 Å for Sc and 0.4 Å for Ni", "hse06_gap_eV": 0.2, "r2scan_rvv10_gap_without_spin_orbit_coupling_eV": 0.26, "spin_orbit_coupling_included": true, "bare_ionisation_energy_eV": 3.84, "bare_electron_affinity_eV": 3.63}, "film": {"formula": "HfO2", "space_group": "Fm-3m", "lattice_lengths_A": [5.038, 5.038, 5.038], "face": "(110)", "cells_in_the_ending": 1, "outer_planes_before_relaxing": "HfO₂, HfO₂ at 1.8 Å", "on_the_relaxed_bare_face": "each element's outermost atom lies at a depth of 0.0 Å for O and 0.3 Å for Hf", "note": "The lattice lengths are the unstrained crystal's, and the bare levels the strained film's.", "hse06_gap_eV": 5.43, "r2scan_rvv10_gap_without_spin_orbit_coupling_eV": 4.29, "spin_orbit_coupling_included": true, "bare_ionisation_energy_eV": 6.63, "bare_electron_affinity_eV": 1.2}, "fit": "3 cells of HfO₂(110) on 2 of ScNiBi(110), with [1-1-2] along [001], in 54.3 Å² and 165 atoms; the film is strained by +0.4% and +0.4% in the plane and −0.2% along its normal", "values": {"valence_offset_eV": -4.31, "conduction_offset_eV": 0.92, "work_of_separation_J_per_m2": 1.8, "shortest_distance_across_A": 2.06, "interface_dipole_eV": -1.52, "alignment": "straddling (type I), with the lower conduction edge in ScNiBi and the higher valence edge in ScNiBi"}, "standard_errors": {}, "definitions": {"valence_offset_eV": "The film's valence edge less the substrate's.", "conduction_offset_eV": "The film's conduction edge less the substrate's.", "work_of_separation_J_per_m2": "The energy to part the interface into two relaxed slabs, with the film still strained.", "shortest_distance_across_A": "The shortest distance between an atom of the substrate and one of the film.", "interface_dipole_eV": "How far joining raises the film's levels against the substrate's, from where a common vacuum level puts them."}, "search": ["the learned potential PET-MAD, with D3's dispersion, relaxed 32 placings, and has a work of separation of 1.94 J/m² for this one", "ScNiBi ends, before relaxing and in one cell of its face, in ScNiBi, ScNiBi at 2.2 Å", "HfO₂ ends, before relaxing and in one cell of its face, in HfO₂, HfO₂ at 1.8 Å"], "other_endings": [], "bonding": "shortest distance across 2.06 Å (O–Ni, the film's atom first); contacts within 1.17 times their covalent radii and 0.7 Å of both atoms' shortest: O–Ni 1.8 per nm² at 2.06 Å, O–Sc 9.2 per nm² at 2.07–2.44 Å, Hf–Ni 1.8 per nm² at 2.55 Å, Hf–Bi 3.7 per nm² at 3.00–3.30 Å", "structure": {"cell_A": [[0.0, 6.195, 0.0], [-8.761, 0.0, 0.0], [0.0, 0.0, 56.0]], "symbols": "Sc Ni Bi Sc Ni Bi Sc Ni Bi Sc Ni Bi Sc Ni Bi Sc Ni Bi Sc Ni Bi Sc Ni Bi Sc Ni Bi Sc Ni Bi Sc Ni Bi Sc Ni Bi Sc Ni Bi Sc Ni Bi Sc Ni Bi Sc Ni Bi Sc Ni Bi Sc Ni Bi Sc Ni Bi Sc Ni Bi Sc Ni Bi Sc Ni Bi Hf O O Hf O O Hf O O Hf O O Hf O O Hf O O Hf O O Hf O O Hf O O Hf O O Hf O O Hf O O Hf O O Hf O O Hf O O Hf O O Hf O O Hf O O Hf O O Hf O O Hf O O Hf O O Hf O O Hf O O Hf O O Hf O O Hf O O Hf O O Hf O O Hf O O Hf O O Hf O O Hf O O", "substrate_atoms": 66, "positions_from_the_learned_potential_A": [[-4.38, 0.11, 6.88], [-2.19, 1.65, 6.95], [-8.76, 3.16, 6.58], [-2.19, 3.09, 8.9], [-4.38, 4.64, 8.94], [-2.19, 6.18, 8.98], [-4.38, 0.0, 11.15], [-2.19, 1.55, 11.15], [-4.38, 3.1, 11.13], [-2.19, 3.1, 13.32], [-4.38, 4.65, 13.32], [-2.19, 0.0, 13.32], [-0.0, 0.0, 15.51], [-2.19, 1.55, 15.51], [-4.38, 3.1, 15.51], [-2.19, 3.1, 17.7], [-0.0, 4.65, 17.7], [-2.19, 0.0, 17.7], [-4.38, 0.0, 19.89], [-2.19, 1.55, 19.89], [-0.0, 3.1, 19.89], [-2.19, 3.1, 22.08], [-4.38, 4.65, 22.08], [-2.19, 0.0, 22.08], [-4.35, 0.0, 24.25], [-2.2, 1.53, 24.29], [-4.37, 3.11, 24.28], [-2.15, 3.06, 26.52], [-4.4, 4.64, 26.47], [-2.26, 6.16, 26.55], [-4.73, 6.12, 29.01], [-2.07, 1.61, 28.59], [-4.35, 3.06, 28.61], [-0.0, 0.11, 6.88], [-6.57, 1.65, 6.95], [-4.38, 3.16, 6.58], [-6.57, 3.09, 8.9], [-8.76, 4.64, 8.94], [-6.57, 6.18, 8.98], [-8.76, 0.0, 11.15], [-6.57, 1.55, 11.15], [-8.76, 3.1, 11.13], [-6.57, 3.1, 13.32], [0.0, 4.65, 13.32], [-6.57, 0.0, 13.32], [-4.38, 0.0, 15.51], [-6.57, 1.55, 15.51], [0.0, 3.1, 15.51], [-6.57, 3.1, 17.7], [-4.38, 4.65, 17.7], [-6.57, 0.0, 17.7], [0.0, 0.0, 19.89], [-6.57, 1.55, 19.89], [-4.38, 3.1, 19.89], [-6.57, 3.1, 22.08], [0.0, 4.65, 22.08], [-6.57, 0.0, 22.08], [-0.04, 0.0, 24.28], [-6.57, 1.58, 24.19], [-0.01, 3.1, 24.26], [-6.58, 3.12, 26.44], [-0.02, 4.66, 26.43], [-6.54, 6.19, 26.31], [-8.62, 0.08, 28.52], [-6.57, 1.64, 28.37], [-8.7, 3.17, 28.72], [-4.44, 3.39, 49.09], [-2.24, 3.41, 49.36], [-0.7, 5.57, 49.42], [-1.49, 4.46, 47.8], [-2.3, 0.22, 47.58], [-0.81, 2.32, 47.51], [-1.25, 1.72, 45.55], [-1.83, 3.98, 45.74], [-0.36, 6.06, 45.59], [-1.26, 4.79, 43.88], [-7.83, 4.79, 43.88], [-3.45, 4.79, 43.88], [-1.26, 1.69, 42.1], [-1.99, 3.75, 42.1], [-0.53, 5.82, 42.1], [-1.26, 4.79, 40.33], [-7.83, 4.79, 40.33], [-0.53, 2.73, 40.33], [-1.26, 1.69, 38.55], [-1.99, 3.75, 38.55], [-0.53, 5.82, 38.55], [-1.26, 4.79, 36.77], [-7.83, 4.79, 36.77], [-0.53, 2.73, 36.77], [-1.23, 1.66, 35.05], [-2.08, 3.67, 34.95], [-0.62, 5.78, 35.05], [-1.29, 4.79, 33.33], [-7.99, 5.13, 33.06], [-0.41, 2.88, 33.24], [-1.24, 2.08, 31.46], [-1.93, 4.03, 31.49], [-6.81, 6.12, 29.5], [-7.36, 5.45, 49.09], [-5.16, 5.47, 49.36], [-3.62, 1.44, 49.42], [-4.41, 0.33, 47.8], [-5.22, 2.29, 47.58], [-3.73, 4.39, 47.51], [-4.17, 3.78, 45.55], [-4.75, 6.04, 45.74], [-3.29, 1.93, 45.59], [-4.18, 0.66, 43.88], [-1.99, 0.66, 43.88], [-6.37, 0.66, 43.88], [-4.18, 3.76, 42.1], [-4.91, 5.82, 42.1], [-3.45, 1.69, 42.1], [-4.18, 0.66, 40.33], [-1.99, 0.66, 40.33], [-3.45, 4.79, 40.33], [-4.18, 3.76, 38.55], [-4.91, 5.82, 38.55], [-3.45, 1.69, 38.55], [-4.18, 0.66, 36.77], [-1.99, 0.66, 36.77], [-3.45, 4.79, 36.77], [-4.25, 3.84, 35.06], [-5.05, 5.71, 35.09], [-3.36, 1.46, 34.89], [-3.96, 0.8, 33.05], [-1.72, 0.66, 32.95], [-3.48, 4.97, 33.27], [-4.11, 3.83, 31.62], [-4.68, 5.81, 31.08], [-3.32, 1.88, 31.44], [-1.52, 1.32, 49.09], [-8.08, 1.34, 49.36], [-6.55, 3.5, 49.42], [-7.33, 2.4, 47.8], [-8.14, 4.35, 47.58], [-6.66, 0.26, 47.51], [-7.09, 5.85, 45.55], [-7.67, 1.91, 45.74], [-6.21, 3.99, 45.59], [-7.1, 2.72, 43.88], [-4.91, 2.72, 43.88], [-0.53, 2.73, 43.88], [-7.1, 5.82, 42.1], [-7.83, 1.69, 42.1], [-6.37, 3.76, 42.1], [-7.1, 2.72, 40.33], [-4.91, 2.72, 40.33], [-6.37, 0.66, 40.33], [-7.1, 5.82, 38.55], [-7.83, 1.69, 38.55], [-6.37, 3.76, 38.55], [-7.1, 2.72, 36.77], [-4.91, 2.72, 36.77], [-6.37, 0.66, 36.77], [-7.12, 5.78, 35.05], [-7.84, 1.55, 34.9], [-6.52, 3.68, 34.87], [-7.05, 2.61, 33.11], [-4.77, 2.79, 33.29], [-6.07, 0.73, 33.07], [-6.82, 5.82, 31.52], [-8.06, 1.34, 31.55], [-6.28, 3.8, 31.59]], "relaxed_positions_A": [[-4.38, 0.11, 6.88], [-2.19, 1.65, 6.95], [-8.76, 3.16, 6.58], [-2.19, 3.09, 8.9], [-4.38, 4.64, 8.94], [-2.19, 6.18, 8.98], [-4.38, 0.0, 11.15], [-2.19, 1.55, 11.15], [-4.38, 3.1, 11.13], [-2.19, 3.1, 13.32], [-4.38, 4.65, 13.32], [-2.19, 0.0, 13.32], [0.0, 0.0, 15.51], [-2.19, 1.55, 15.51], [-4.38, 3.1, 15.51], [-2.19, 3.1, 17.7], [0.0, 4.65, 17.7], [-2.19, 0.0, 17.7], [-4.38, 0.0, 19.89], [-2.19, 1.55, 19.89], [0.0, 3.1, 19.89], [-2.19, 3.1, 22.08], [-4.38, 4.65, 22.08], [-2.19, 0.0, 22.08], [-4.36, -0.0, 24.28], [-2.18, 1.55, 24.26], [-4.38, 3.09, 24.27], [-2.12, 3.08, 26.43], [-4.39, 4.64, 26.45], [-2.22, 6.14, 26.51], [-4.67, 5.99, 29.27], [-2.08, 1.41, 28.63], [-4.29, 2.89, 28.43], [-0.0, 0.11, 6.88], [-6.57, 1.65, 6.95], [-4.38, 3.16, 6.58], [-6.57, 3.09, 8.9], [-8.76, 4.64, 8.94], [-6.57, 6.18, 8.98], [-8.76, 0.0, 11.15], [-6.57, 1.55, 11.15], [-8.76, 3.1, 11.13], [-6.57, 3.1, 13.32], [0.0, 4.65, 13.32], [-6.57, 0.0, 13.32], [-4.38, 0.0, 15.51], [-6.57, 1.55, 15.51], [0.0, 3.1, 15.51], [-6.57, 3.1, 17.7], [-4.38, 4.65, 17.7], [-6.57, 0.0, 17.7], [0.0, 0.0, 19.89], [-6.57, 1.55, 19.89], [-4.38, 3.1, 19.89], [-6.57, 3.1, 22.08], [0.0, 4.65, 22.08], [-6.57, 0.0, 22.08], [-0.02, 0.0, 24.29], [-6.57, 1.54, 24.25], [0.01, 3.1, 24.26], [-6.61, 3.1, 26.48], [0.0, 4.66, 26.46], [-6.54, 6.18, 26.41], [-8.67, 0.09, 28.74], [-6.56, 1.6, 28.52], [-8.78, 3.16, 28.74], [-4.96, 2.36, 48.86], [-2.76, 2.38, 49.12], [-1.22, 4.54, 49.19], [-2.01, 3.43, 47.57], [-2.81, -0.81, 47.35], [-1.33, 1.29, 47.28], [-1.76, 0.69, 45.31], [-2.35, 2.95, 45.51], [-0.88, 5.03, 45.36], [-1.78, 3.76, 43.65], [-8.35, 3.76, 43.65], [-3.97, 3.76, 43.65], [-1.78, 0.66, 41.87], [-2.51, 2.73, 41.87], [-1.05, 4.8, 41.87], [-1.78, 3.76, 40.09], [-8.35, 3.76, 40.09], [-1.05, 1.7, 40.09], [-1.78, 0.66, 38.32], [-2.51, 2.73, 38.31], [-1.05, 4.8, 38.31], [-1.78, 3.76, 36.54], [-8.35, 3.76, 36.54], [-1.05, 1.7, 36.54], [-1.76, 0.64, 34.76], [-2.58, 2.62, 34.75], [-1.16, 4.74, 34.84], [-1.79, 3.77, 33.1], [-8.52, 4.18, 32.81], [-0.89, 1.86, 33.03], [-1.84, 1.05, 31.15], [-2.51, 2.97, 31.37], [-6.71, 6.02, 29.58], [-7.88, 4.42, 48.86], [-5.68, 4.44, 49.12], [-4.14, 0.41, 49.19], [-4.93, -0.7, 47.57], [-5.73, 1.26, 47.35], [-4.25, 3.36, 47.28], [-4.68, 2.75, 45.31], [-5.27, 5.01, 45.51], [-3.8, 0.9, 45.36], [-4.7, -0.37, 43.65], [-2.51, -0.37, 43.65], [-6.89, -0.37, 43.65], [-4.7, 2.73, 41.87], [-5.43, 4.79, 41.87], [-3.97, 0.66, 41.87], [-4.7, -0.37, 40.09], [-2.51, -0.37, 40.09], [-3.97, 3.76, 40.09], [-4.7, 2.73, 38.32], [-5.43, 4.79, 38.31], [-3.97, 0.66, 38.31], [-4.7, -0.37, 36.54], [-2.51, -0.37, 36.54], [-3.97, 3.76, 36.54], [-4.76, 2.8, 34.8], [-5.6, 4.67, 34.87], [-3.91, 0.42, 34.72], [-4.53, -0.25, 32.83], [-2.31, -0.32, 32.74], [-3.97, 3.94, 33.16], [-4.63, 2.84, 31.41], [-5.14, 4.79, 31.1], [-3.97, 0.8, 31.09], [-2.04, 0.29, 48.86], [-8.6, 0.31, 49.12], [-7.06, 2.48, 49.19], [-7.85, 1.37, 47.57], [-8.65, 3.32, 47.35], [-7.17, -0.77, 47.28], [-7.6, 4.82, 45.31], [-8.19, 0.88, 45.51], [-6.72, 2.96, 45.36], [-7.62, 1.7, 43.65], [-5.43, 1.69, 43.65], [-1.05, 1.7, 43.65], [-7.62, 4.79, 41.87], [-8.35, 0.66, 41.87], [-6.89, 2.73, 41.87], [-7.62, 1.7, 40.09], [-5.43, 1.69, 40.09], [-6.89, -0.37, 40.09], [-7.62, 4.79, 38.32], [-8.35, 0.66, 38.31], [-6.89, 2.73, 38.31], [-7.62, 1.7, 36.54], [-5.43, 1.69, 36.54], [-6.89, -0.37, 36.54], [-7.65, 4.77, 34.73], [-8.38, 0.52, 34.71], [-7.05, 2.63, 34.62], [-7.61, 1.59, 32.84], [-5.21, 1.74, 33.07], [-6.67, -0.27, 32.86], [-7.29, 4.84, 31.16], [-8.65, 0.33, 31.16], [-6.77, 2.81, 31.44]], "largest_force_eV_per_A": 0.042}, "notes_on_the_results": {"warnings": ["The joined cell has next to no gap in r²SCAN, so the offsets depend on how the states there are filled.", "The joined cell has rearranged, moving an atom of O in HfO₂ by 3.7 Å, and another search could end elsewhere.", "The crystals have begun to react or mix, and the values include that. These atoms have lost at least half of their shortest bonds to their own crystal, and are bonded to the other: 1 O of HfO₂ (from Hf to Ni)."]}, "run_times": ["structure search with the learned potential PET-MAD and D3 (165 atoms): 453 s on 16 vCPUs (Intel Xeon).", "r²SCAN+rVV10 potentials and edges of a bulk crystal in our DFT code, 2 runs (3 atoms): 7 to 10 s each on 16 vCPUs (AMD EPYC, Intel Xeon).", "HSE06 band edges of a bulk crystal in our DFT code, 2 runs (3 atoms): 7 to 8 s each on 16 vCPUs (AMD EPYC, Intel Xeon).", "r²SCAN+rVV10 relaxation of a slab in our DFT code, 4 runs (66 to 165 atoms): 138 to 3,255 s each on 16 vCPUs (Intel Xeon).", "r²SCAN+rVV10 single point of a slab in our DFT code, 3 runs (66 to 165 atoms): 161 to 671 s each on 16 vCPUs (Intel Xeon)."]}